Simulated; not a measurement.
{"series": "Adsorption of ZrCp(NMe2)3 on β-Si₃N₄(0001)", "what_changes": "how the surface is ended", "about": "These values are gathered from the members' own records, and the series may have further members that aren't given here. A pair of members is compared in the methods that have both. The methods disagree on it if two put it in opposite orders, each by more than any stated margin, and it's otherwise too close to tell if one is within that margin. Signs are counted likewise. A percentage is null where the mean size is within the margin. Agreement between methods doesn't show that they're right.", "quantities": [{"quantity": "adsorption energy, in eV", "methods_and_checks": ["Plane-wave PAW DFT, with one adsorbate in a periodic slab's cell. A learned potential proposed the poses, r²SCAN+rVV10 relaxed the best, and the other functionals took its lowest structure, which they relaxed again on metals and left as it was elsewhere, so another form may be lower in them. Each value is for the lowest structure found in which the adsorbate stays whole, counted from the clean slab and the free adsorbate, and is negative for binding. A member that reacted in every start, or in effect in its lowest structure, is missing. Reactions weren't searched for and no barrier was calculated, so a member with no remark on a lower product may be only metastable too. Members can also differ in their cell, as each one's coverage shows, and unlike surfaces in their slab's thickness and in how fully they're ended."], "members": [{"member": "bare β-Si₃N₄(0001)", "note": "0.7 per nm²; Zr bonded to the surface's N at 2.31 Å, with 4 Zr–C and 1 Zr–N bonds much stretched; counted from a metastable form of the clean slab; its class is unchecked against measurements; its own record has a doubt", "r²SCAN+rVV10": -7.69, "rev-vdW-DF2": -6.99, "RPBE-D3": -6.73, "HSE06-D3": -8.21, "ωB97M-V": -8.2}, {"member": "β-Si₃N₄(0001) with 6.0 F and 6.0 NH per nm²", "note": "0.7 per nm²; no bond to the surface; its class is unchecked against measurements", "r²SCAN+rVV10": -0.73, "rev-vdW-DF2": -0.58, "RPBE-D3": -0.65, "HSE06-D3": -0.77, "ωB97M-V": -0.8}, {"member": "β-Si₃N₄(0001) with 6.0 NH₂ and 6.0 NH per nm²", "note": "0.7 per nm²; hydrogen-bonded; its class is unchecked against measurements", "r²SCAN+rVV10": -0.93, "rev-vdW-DF2": -0.79, "RPBE-D3": -0.98, "HSE06-D3": -0.97, "ωB97M-V": -0.96}, {"member": "β-Si₃N₄(0001) with 6.0 OH and 6.0 NH per nm²", "note": "0.7 per nm²; no bond to the surface; counted from a metastable form of the clean slab; the search also met a lower product of a reaction, at -1.59 eV in r²SCAN+rVV10; its class is unchecked against measurements", "r²SCAN+rVV10": -0.75, "rev-vdW-DF2": -0.61, "RPBE-D3": -0.63, "HSE06-D3": -0.78, "ωB97M-V": -0.81}], "agreement": {"margin": 0.05, "all methods": {"on_each_member's_sign": {"agree": 4, "disagree": 0}, "on_each_pair's_order": {"agree": 5, "disagree": 0, "too_close_to_tell": 1}}, "rev-vdW-DF2 against r²SCAN+rVV10": {"on_each_member's_sign": {"agree": 4, "disagree": 0}, "on_each_pair's_order": {"agree": 5, "disagree": 0, "too_close_to_tell": 1}, "mean_difference": 0.283, "mean_absolute_difference_as_percent_of_the_mean_size": 11.2, "mean_absolute_difference_in_changes_between_members_as_percent_of_their_mean_size": 8.0}, "RPBE-D3 against r²SCAN+rVV10": {"on_each_member's_sign": {"agree": 4, "disagree": 0}, "on_each_pair's_order": {"agree": 5, "disagree": 0, "too_close_to_tell": 1}, "mean_difference": 0.277, "mean_absolute_difference_as_percent_of_the_mean_size": 12.0, "mean_absolute_difference_in_changes_between_members_as_percent_of_their_mean_size": 14.6}, "HSE06-D3 against r²SCAN+rVV10": {"on_each_member's_sign": {"agree": 4, "disagree": 0}, "on_each_pair's_order": {"agree": 5, "disagree": 0, "too_close_to_tell": 1}, "mean_difference": -0.158, "mean_absolute_difference_as_percent_of_the_mean_size": 6.2, "mean_absolute_difference_in_changes_between_members_as_percent_of_their_mean_size": 7.0}, "ωB97M-V against r²SCAN+rVV10": {"on_each_member's_sign": {"agree": 4, "disagree": 0}, "on_each_pair's_order": {"agree": 5, "disagree": 0, "too_close_to_tell": 1}, "mean_difference": -0.167, "mean_absolute_difference_as_percent_of_the_mean_size": 6.6, "mean_absolute_difference_in_changes_between_members_as_percent_of_their_mean_size": 6.9}}}]}